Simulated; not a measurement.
{"property": "local vibrational modes of a defect", "host": "fluorite CaF₂", "formula": "CaF2", "defect": "Na on a site of Ca paired with O on a site of F", "symbol": "Na_Ca–O_F", "charge": "+2", "space_group_of_the_host": "Fm-3m", "series": ["Local modes of O on a site of F paired with another defect, in fluorite CaF₂", "Local modes of Na_Ca–O_F in fluorite CaF₂, by charge", "Local modes of Na_Ca–O_F(+2) across hosts"], "method": "Every value is calculated by DFT, and not measured, in the plane-wave PAW program VASP 6.6.1, and is in the meta-GGA r²SCAN unless it's under another method's name. The cell has 120 sites, on the lattice of r²SCAN in our DFT code, with one mean-value k-point, a cutoff of 500 eV and the PAW files Ca_sv_GW, F_GW_new, Na_pv and O_GW_new. Its charge has a uniform background, and its forces no correction for that. Each run began with a rough one in PBEsol, from neutral atoms, whose mismatch in charge can set off a BRMIX warning there. The form and spin that it starts from were the lowest at this charge in HSE06, in a search of many sites, shapes and spins in our DFT code, on an earlier build, in which this charge is stable for some Fermi levels. That leaves out states whose carrier spreads into the host's bands. Such a search misses a lower form in about 4% of cases. r²SCAN relaxed that start, and moved each light atom (O#1 and Na#2) by ±0.02 Å along three axes. The other force constants began as the perfect supercell's in r²SCAN, with guessed springs for new bonds. Those that a local mode needs were then calculated, by further moves along it, until at least 95% of it lay along calculated moves. That analysis is by our own code. To compare methods, r²SCAN, the screened hybrid HSE06 and the GGAs PBEsol and RPBE were each set to relax the defect in a cell of 72 sites with one k-point, and to move it there along the highest of those modes, up to three (only the highest of a degenerate set), allowing for a small change in their shape. All keep that one lattice. Each method's own would change its values. There is no dispersion term, spin–orbit coupling, temperature or zero-point expansion of the lattice.", "lab_check": "For modes of heavier atoms, r²SCAN passed a check against 45 measured lines in semiconductors, with none in an oxide. It found no mode for one. Its harmonic values of the rest were 2.0% off on average and 9% at worst, and its changes between defects in one host were 8% off, with the right sign in 269 of the 270 that were over 3%. HSE06 was about 2% off, and PBEsol and RPBE 3 to 4% too low. Over both H and heavier atoms, 45 isotope shifts were 4.6% off. Most of the measured lines were read in abstracts, reviews and tables, and no mode in a gap of the host's bands was among them.", "known_error": "Most defects' modes in such crystals differ by under 3% between this cell and a smaller one. But among those for which the smaller was given up, as here, they differed by up to 15%, and no cell larger than this one was tried. Harder PAW files at 950 eV changed 115 defects' modes by 0.5% on average and 7% at most. Moving every atom changed three defects' by at most 0.2%. A mode near a band's edge can count as local in one cell and not in another, and one can be missed if it's weakly localised, above all in a gap, or if it lies mostly on a displaced neighbour. Under 1,000 cm⁻¹ HSE06's values, which come from its forces, are now and then rough. ", "definitions": "A local mode here lies outside the perfect crystal's phonon bands (over 1% above their top, or in a gap and 2.5% clear of them), and has at least 30% of its kinetic energy on the light atoms and their neighbours. The defect's other atoms may have modes of their own, which are given apart, and only where they were calculated and lie over 2% above the bands. The point group is that of the atoms within about 3 Å of the defect, to 0.05 Å. Modes that it makes degenerate are given as one, at their mean, since the cell's shape and its k-points can split them, and can lower the point group too. Wavenumbers are harmonic unless they're called anharmonic, and are for each element's commonest isotope. Whether a mode shows in infrared absorption or Raman scattering isn't calculated. A light atom's force constants and own wavenumbers are with every other atom held, along its three principal axes, and aren't lines of a spectrum. Its quartiles are those of the wavenumbers among which its kinetic energy along that axis is shared once all atoms move. Inside the host's bands these are rough, since they rest mostly on the perfect crystal's force constants, and are no sharp lines. A small v is a vacancy.", "notes": ["In the search this charge was not stable in r²SCAN, so it may not occur in equilibrium.", "In the search r²SCAN preferred a somewhat different structure, so in r²SCAN this one may be metastable.", "As r²SCAN relaxed it, a distance about the light atoms changed by 0.49 Å, so this may not be the searched form.", "A smaller cell, of 72 sites, was tried first and given up. A light atom's bond came out 21.0% off the search's.", "HSE06 has no values, as by our test it relaxed to another structure, or put the unpaired electrons elsewhere."], "structure_in_r²SCAN": {"shape": "One O lies between the sites, with 3 F at 1.41 to 1.76 Å and 1 Na at 2.27 Å. One Na lies 0.78 Å from an 8-fold site of Ca, with 5 F at 2.12 to 2.54 Å and 1 O at 2.27 Å. A 4-fold site of F is empty, 2.02 Å from the O and 2.89 Å from the Na. Those two atoms are 2.27 Å apart.", "point_group": "Cs", "atoms_Å": {"O#1": "0.000 0.000 0.000", "Na#2": "-2.272 0.055 0.046", "F#3": "-0.197 -0.992 -0.988", "F#4": "-0.049 -1.098 1.373", "F#5": "-0.050 1.373 -1.104", "F#6": "-2.808 1.509 1.500", "F#7": "-2.916 1.498 -1.403", "F#8": "-2.915 -1.394 1.490", "F#9": "-2.895 -1.401 -1.407"}, "largest_force_left_eV/Å": 0.006}, "electrons_in_r²SCAN": {"net_spin_μB": 0, "least_gap_within_one_spin_at_the_k_point_eV": 1.69, "energies_of_other_net_spins_above_it_unrelaxed_with_72_sites_and_one_k_point_eV": {"2 μB": 1.79}}, "top_of_the_host's_phonon_bands_in_r²SCAN": "440 cm⁻¹, from the force constants of a perfect cell of 120 sites. Those lack the long-range field of the longest longitudinal optical waves, which may lie higher, or in a gap. Without that field a gap among the optical bands can also close, and a mode in it then isn't listed.", "local_modes": [{"r²SCAN_wavenumber_cm⁻¹": 899, "degeneracy": 1, "lies": "104% above the host's phonon bands", "motion": "It mainly stretches F#3–O#1.", "shares_of_its_kinetic_energy": {"O#1": 0.55, "F#3": 0.44}, "moves_for_a_longest_of_1": {"O#1": "0.14 0.70 0.70", "F#3": "-0.12 -0.57 -0.57", "F#4": "-0.01 -0.07 0.04", "F#5": "-0.01 0.04 -0.07"}, "changes_of_bonds_with_those_moves": {"O#1–F#3": 1.82, "O#1–Na#2": 0.13, "Na#2–F#3": 0.39}, "direction_of_O#1's_move": "8° from a ⟨110⟩ direction", "isotopes_in_r²SCAN": [{"change": "¹⁸O in place of ¹⁶O at O#1", "wavenumber_cm⁻¹": 871, "shift_cm⁻¹": -28.0}], "by_method_with_72_sites_and_one_k_point_cm⁻¹": {"r²SCAN": 904, "PBEsol": 868, "RPBE": 823}, "methods'_range_as_%_of_their_mean": 9.4}, {"r²SCAN_wavenumber_cm⁻¹": 550, "degeneracy": 1, "lies": "25% above the host's phonon bands", "shares_of_its_kinetic_energy": {"O#1": 0.56, "F#4": 0.08, "F#5": 0.08, "F#3": 0.04}, "moves_for_a_longest_of_1": {"O#1": "0.00 0.71 -0.71", "Na#2": "0.00 0.09 -0.09", "F#3": "0.00 -0.16 0.16", "F#4": "-0.05 -0.28 0.20", "F#5": "0.05 -0.19 0.27", "F#7": "-0.07 -0.04 0.03", "F#8": "0.07 -0.03 0.04"}, "changes_of_bonds_with_those_moves": {"O#1–F#4": 1.32, "O#1–F#5": -1.32, "Na#2–F#7": -0.14, "Na#2–F#8": 0.14}, "direction_of_O#1's_move": "0° from a ⟨110⟩ direction", "isotopes_in_r²SCAN": [{"change": "¹⁸O in place of ¹⁶O at O#1", "wavenumber_cm⁻¹": 533, "shift_cm⁻¹": -17.2}], "by_method_with_72_sites_and_one_k_point_cm⁻¹": {"r²SCAN": 553, "PBEsol": 556, "RPBE": 554}, "methods'_range_as_%_of_their_mean": 0.6}], "light_atoms_in_r²SCAN": [{"atom": "O#1", "neighbours_Å": {"F#3": 1.414, "F#4": 1.759, "F#5": 1.762, "Na#2": 2.273}, "principal_axes": [{"axis": "0.15 0.70 0.70", "force_constant_eV/Å²": 27.1, "own_wavenumber_cm⁻¹": 679, "quartiles_cm⁻¹": [180, 900, 900]}, {"axis": "0.00 0.71 -0.71", "force_constant_eV/Å²": 11.4, "own_wavenumber_cm⁻¹": 440, "quartiles_cm⁻¹": [160, 550, 550]}, {"axis": "0.99 -0.10 -0.10", "force_constant_eV/Å²": 7.28, "own_wavenumber_cm⁻¹": 352, "quartiles_cm⁻¹": [260, 410, 410]}]}, {"atom": "Na#2", "neighbours_Å": {"F#6": 2.125, "F#7": 2.143, "F#8": 2.144, "F#9": 2.149, "O#1": 2.273, "F#3": 2.545}, "principal_axes": [{"axis": "-0.09 0.71 0.70", "force_constant_eV/Å²": 7.8, "own_wavenumber_cm⁻¹": 304, "quartiles_cm⁻¹": [190, 280, 390]}, {"axis": "-0.01 0.70 -0.72", "force_constant_eV/Å²": 6.92, "own_wavenumber_cm⁻¹": 286, "quartiles_cm⁻¹": [160, 260, 380]}, {"axis": "1.00 0.07 0.06", "force_constant_eV/Å²": 5.09, "own_wavenumber_cm⁻¹": 245, "quartiles_cm⁻¹": [150, 210, 260]}]}], "bonds_by_method_with_72_sites_and_one_k_point_Å": {"O#1–F#3": {"r²SCAN": 1.413, "PBEsol": 1.417, "RPBE": 1.438}, "mean from Na#2 to F#6, F#7, F#8 and F#9": {"r²SCAN": 2.137, "PBEsol": 2.155, "RPBE": 2.145}}, "host_crystal": {"primitive_cell_Å": ["2.7193 -2.7193 0.0000", "-2.7193 0.0000 -2.7193", "2.7193 2.7193 0.0000"], "supercell_matrices": {"120 sites": [[-4, -3, -1], [-2, 2, 1], [-2, -3, -4]], "72 sites": [[-2, -3, 0], [-2, -3, -3], [2, -1, 1]]}}, "run_times": ["r²SCAN relaxation, force constants and local modes, in VASP, in the small cell (72 atoms): 3,324 s on 16 vCPUs (AMD EPYC).", "r²SCAN relaxation, force constants and local modes, in VASP, in the main cell (120 atoms): 7,372 s on 32 vCPUs (Intel Xeon).", "r²SCAN relaxation and displacements, in VASP, in the small cell (72 atoms): 1,434 s on 16 vCPUs (AMD EPYC).", "HSE06 relaxation and displacements, in VASP, in the small cell (72 atoms): 8,221 s on 32 vCPUs (AMD EPYC).", "PBEsol relaxation and displacements, in VASP, in the small cell (72 atoms): 458 s on 16 vCPUs (AMD EPYC).", "RPBE relaxation and displacements, in VASP, in the small cell (72 atoms): 808 s on 16 vCPUs (AMD EPYC).", "r²SCAN single point at another spin, in VASP, in the small cell (72 atoms): 353 s on 16 vCPUs (AMD EPYC)."]}